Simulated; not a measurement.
{"formula": "Sr2PtHfO6", "space_group": "P2_1/c", "property": "Bader charges", "method": {"name": "r²SCAN, with Bader's analysis of the density", "program": "our DFT code", "known_error": "In our tests on over 100 crystals, our DFT code's and VASP's mean charges of an element differed by 0.01 e in the median, and by about 0.3 e at most, in perchlorates, where our DFT code's match a calculation with all the electrons."}, "notes": ["A Bader charge is not an oxidation state: in a salt it's usually smaller, and in an alloy it also counts how the atoms share the space.", "Our own script averages the atoms' charges, and gives any maximum of the density on a bond between two like atoms of a non-metal or metalloid to those atoms.", "The values leave out spin–orbit coupling.", "The remaining notes are on the crystal's structure and ground state.", "In our tests on compounds of Rh, Ir, Pd, Pt or Au with oxygen or a halogen, the gap in r²SCAN was typically 30 to 50% narrower than HSE06's, which may itself be too wide."], "values": {"mean_charges_e": {"Sr": 1.63, "Pt": 1.66, "Hf": 2.65, "O": -1.26}, "mean_basin_volumes_Å3": {"Sr": 15.9, "Pt": 12.0, "Hf": 9.6, "O": 12.7}}, "structure": {"cell": {"a": 5.694, "b": 5.668, "c": 9.832, "beta": 125.3}, "sites": [["Sr", "4e", 0.2453, 0.0197, 0.749], ["Pt", "2a", 0, 0, 0], ["Hf", "2d", 0.5, 0, 0.5], ["O", "4e", 0.1914, 0.2265, 0.4705], ["O", "4e", 0.2428, 0.7209, 0.4697], ["O", "4e", 0.3043, 0.007, 0.2471]], "relaxed_in": "r²SCAN", "starting_structure": "a guess, made by putting other elements into another crystal's structure, and relaxing or resizing it with learned potentials"}, "ground_state": {"method": "r²SCAN", "program": "our DFT code", "energy_above_hull_meV_per_atom": 0, "magnetic_order": "none"}, "run_times": {"this_property": ["Our DFT code, r²SCAN single point with Bader charges (20 atoms, 150 k-points): 14 s on 16 vCPUs (AMD EPYC)."]}}